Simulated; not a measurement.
{"formula": "RaTa2V2O11", "space_group": "R-3m", "property": "effective masses", "method": {"name": "r²SCAN without spin–orbit coupling or phonons, as the bare bands' conductivity masses, averaged over each edge's carriers at 300 K", "program": "The DFT code and BoltzTraP2 26.3.1", "known_error": "In our tests against HSE06 with spin–orbit coupling, r²SCAN's mean masses were 8% off for the electrons of 12 semiconductors and 13% off for the holes of nine, which were mostly too light."}, "notes": ["A carrier's mass is the harmonic mean over directions.", "The distance to the next band is the least at one k-point, among the states within 0.1 eV of the edge.", "Spin–orbit coupling on its heavy atoms can change the masses markedly.", "Values are capped at 50 mₑ. A heavier mass is only rough, and the interpolation's noise can make it far too light.", "Coordinates of k are in the reciprocal axes of the conventional cell.", "The remaining notes are on the crystal's structure and ground state.", "Nearly all the compounds of Ra from which the hull is built are copies of like elements' compounds, so a missing competing phase is likelier than usual.", "In our tests on thirteen oxides of pentavalent V, the gap in r²SCAN was from 13% narrower than the measured one to 30% wider, and more often wider.", "With spin–orbit coupling a gap in r²SCAN is usually too narrow, so it needn't be nearer the real one than the gap without."], "structure": {"cell": {"a": 5.558, "c": 28.954}, "sites": [["Ra", "3a", 0, 0, 0], ["Ta", "6c", 0, 0, 0.1315], ["V", "6c", 0, 0, 0.4011], ["O", "6c", 0, 0, 0.3443], ["O", "9d", 0.5, 0, 0.5], ["O", "18h", 0.1617, 0.8383, 0.0854]], "relaxed_in": "r²SCAN", "starting_structure": "a guess, made by putting other elements into another crystal's structure, with its cell estimated from like compounds, by learned potentials and a fit to DFT's volumes"}, "values": {"electron_mass_mₑ": 1.2, "electron_masses_by_direction_mₑ": {"in the ab plane": 0.92, "along c": 2.6}, "electron_density_of_states_mass_mₑ": 1.8, "effective_density_of_conduction_states_at_300_K_per_cm3": 6.3e+19, "conduction_bottom_at": "Γ", "distance_to_the_next_conduction_band_eV": 0.0, "hole_mass_mₑ": 2.5, "hole_masses_by_direction_mₑ": {"in the ab plane": 1.7, "along c": "over 50"}, "hole_density_of_states_mass_mₑ": 3.6, "effective_density_of_valence_states_at_300_K_per_cm3": 1.7e+20, "valence_top_at": "zone-boundary point k = (0, 0, 1.5)", "distance_to_the_next_valence_band_eV": 0.07}, "ground_state": {"method": "r²SCAN", "program": "dft", "energy_above_hull_meV_per_atom": 0, "magnetic_order": "none"}, "notes_on_the_results": {"notes": ["Two bands meet at the conduction bottom, to within 5 meV.", "The valence band comes within 0.02 eV of its top at Γ too.", "Holes, whose edge lies at the zone-boundary point k = (0, 0, 1.5): 1.67 mₑ in the ab plane and 81 along c, with a harmonic mean of 2.48. Their band comes within 0.02 eV of that edge at Γ, where the gap counts as direct. Their density-of-states mass, with all bands and valleys, is 3.64 mₑ. At the edge's own wavevector, the next band lies 0.23 eV lower. Among the states within 0.1 eV of the edge, that vertical distance falls to about 0.07 eV."]}, "run_times": {"this_property": ["r²SCAN single point with band energies, 2 runs (16 atoms, 32 k-points): 15 s (bands at 1 k-point) and 25 s (bands at 32 k-points) on 4 vCPUs (Intel Xeon).", "r²SCAN single point with band energies, 4 runs (16 atoms, 32 k-points): from 10 s (bands at 109 k-points) to 32 s (bands at 320 k-points) on 16 vCPUs (Intel Xeon), summing to 74 s.", "BoltzTraP2, band interpolation and Boltzmann transport (16 atoms, 6 bands, 293 irreducible k-points): 5 s on 4 vCPUs (Intel Xeon).", "Together these used 23 vCPU-minutes."]}}